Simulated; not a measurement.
{"formula": "YZrGe4", "space_group": "Amm2", "property": "plasma frequency and Fermi velocity", "method": {"name": "r²SCAN", "program": "The DFT code and BoltzTraP2 26.3.1", "known_error": "In our tests on 28 metals, its plasma frequencies missed the measured ones by 13% in the median and were mostly too high, most of all in the magnets Fe and FeSn, at 1.7 and 2.6 times the measured."}, "notes": ["BoltzTraP2 interpolated the bands from 1938 irreducible k-points. The sums over the Fermi surface are at 300 K, without spin–orbit coupling. The plasma frequency is Drude's, unscreened. All electrons are taken to have one mean free path λ, which isn't calculated. Correlations that make electrons heavier are left out."], "structure": {"cell": {"a": 3.812, "b": 3.883, "c": 16.023}, "sites": [["Y", "2a", 0, 0, 0], ["Zr", "2b", 0.5, 0, 0.2155], ["Ge", "2a", 0, 0, 0.3539], ["Ge", "2a", 0, 0, 0.6691], ["Ge", "2b", 0.5, 0, 0.5664], ["Ge", "2b", 0.5, 0, 0.8507]], "relaxed_in": "r²SCAN", "starting_structure": "a guess, made by putting other elements into a known structure and scaling its cell"}, "values": {"plasma_frequency_eV": 3.98, "rms_fermi_velocity_1e5_m_per_s": 6.81, "resistivity_times_mean_free_path_1e-16_ohm_m2": 23.1, "lowest_plasma_frequency_eV": 2.17, "highest_plasma_frequency_eV": 4.74, "resistivity_times_mean_free_path_along_best_axis_1e-16_ohm_m2": 16.0, "resistivity_times_mean_free_path_along_worst_axis_1e-16_ohm_m2": 58.6}, "ground_state": {"method": "r²SCAN", "program": "dft", "energy_above_hull_meV_per_atom": 6, "magnetic_order": "none"}, "notes_on_the_results": {"notes": ["The plasma frequency is 4.74 eV along a, 4.50 along b and 2.17 along c, with a root mean square of 3.98. On their own k-mesh, these sums have 0.26 states per eV and atom at the Fermi level.", "The resistivity times λ is 16.0 × 10⁻¹⁶ Ω m² along a, 19.8 along b and 58.6 along c, with a harmonic mean of 23.1."]}, "run_times": {"this_property": ["r²SCAN single point with band energies (6 atoms, 384 k-points, bands at 116 k-points): 18 s on 4 vCPUs (AMD EPYC).", "r²SCAN single point with band energies, 6 runs (6 atoms, 384 k-points): from 7 s (bands at 320 k-points) to 34 s (bands at 1,938 k-points) on 16 vCPUs (AMD EPYC), summing to 94 s.", "BoltzTraP2, band interpolation and Boltzmann transport, 4 runs (6 atoms, 4 bands): from 3 s (116 irreducible k-points) to 19 s (1,938 irreducible k-points) on 4 vCPUs (AMD EPYC), summing to 34 s.", "Together these used 29 vCPU-minutes."]}}